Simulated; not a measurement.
{"material": "Fm-3m RbH(100) on P2₁2₁2₁ KAs(001)", "family": "junctions of semiconductors and insulators", "design": {"substrate": "KAs", "film": "RbH", "fit": 1}, "method": "One abrupt interface between two stoichiometric slabs in vacuum, at 0 K, with the film strained to the substrate. Indices are on the axes of each space group's standard setting. Each crystal was relaxed beforehand in r²SCAN+rVV10 in VASP. The learned potential PET-MAD ranked its faces and endings, and with D3 chose the arrangement, and but for magnetic metals and some other magnets set the film's thinning and inner displacements and each slab's far face, which DFT holds as they are. r²SCAN+rVV10 in our DFT code (PAW, 480 eV, dipole correction) relaxed up to 6 Å on each side of the interface, and the same atoms of each slab alone, for up to three pairs of endings. The values are those of the pair with the highest work of separation less the cost of its two cuts, which is the potential's less what the bare slabs gain in DFT. Band edges are those of the unstrained bulk crystals in HSE06, plus any spin–orbit shift from r²SCAN in VASP, lined up by the atoms' potentials in each slab's middle, and followed to the interface along any field there.", "check_against_measurements": {"summary": "The valence offsets were compared with published measurements on 103 pairs, whatever face was measured, and the conduction offsets on 40, many of them derived from measured gaps. They were 0.91 and 0.93 eV off (root mean square). Half of the valence offsets were within 0.38 eV, but 19 missed by over 1 eV, and the worst by 3.9 eV. Sorted afterwards, those with a face that is said to be made neutral by a partly filled plane, or with a warning of a field, did no better than predicting no change, and those with a gap of over 6 eV were about 1.2 eV off. The work and the dipole are unchecked. About a fifth of the library was added after this comparison: most of its magnets, ordered alloys and semimetals, every crystal of over 24 atoms, and those with Pr, Nd or a noble gas.", "properties": {"valence offset": {"bar": "missed, with a mean error in a change of 0.92 eV, against a bar of 0.35 and 1.76 for predicting no change", "least_change_taken_as_resolved": "0.95 eV"}, "conduction offset": {"bar": "missed, with a mean error in a change of 0.70 eV, against a bar of 0.35 and 1.42 for predicting no change", "least_change_taken_as_resolved": "0.95 eV"}}}, "known_limit": "Our DFT code often warns that a k-mesh, which is shifted off Γ, lacks the crystal's symmetry. For 107 bulk crystals with that warning, the HSE06 gaps were within 0.1 eV of VASP's. Its effect on the slabs is untested.", "warnings": ["Nothing tests how far the two crystals would react in time, or whether this interface could be grown. Other faces, endings or oxygen contents can give very different values."], "substrate": {"formula": "KAs", "space_group": "P2_12_12_1", "lattice_lengths_A": [6.401, 6.633, 11.551], "face": "(001)", "cells_in_the_ending": 1, "outer_planes_before_relaxing": "K, As at 1.2 Å, K at 1.5 Å, As at 2.1 Å", "on_the_relaxed_bare_face": "each element's outermost atom lies at a depth of 0.0 Å for K and 1.0 Å for As", "hse06_gap_eV": 1.35, "r2scan_rvv10_gap_without_spin_orbit_coupling_eV": 1.0, "spin_orbit_coupling_included": true, "bare_ionisation_energy_eV": 2.16, "bare_electron_affinity_eV": 0.81}, "film": {"formula": "RbH", "space_group": "Fm-3m", "lattice_lengths_A": [5.961, 5.961, 5.961], "face": "(100)", "cells_in_the_ending": 1, "outer_planes_before_relaxing": "RbH, RbH at 3.0 Å", "on_the_relaxed_bare_face": "each element's outermost atom lies at a depth of 0.0 Å for Rb and 0.1 Å for H", "note": "The lattice lengths are the unstrained crystal's, and the bare levels the strained film's.", "hse06_gap_eV": 3.9, "r2scan_rvv10_gap_without_spin_orbit_coupling_eV": 3.24, "spin_orbit_coupling_included": true, "bare_ionisation_energy_eV": 3.88, "bare_electron_affinity_eV": -0.03}, "fit": "5 cells of RbH(100) on 2 of KAs(001), with [01-3] along [110], in 84.9 Å² and 134 atoms; the film is strained by −0.5% and −4.0% in the plane and +0.5% along its normal", "values": {"valence_offset_eV": -1.86, "conduction_offset_eV": 0.7, "work_of_separation_J_per_m2": 0.25, "shortest_distance_across_A": 2.84, "interface_dipole_eV": -0.14, "alignment": "straddling (type I), with the lower conduction edge in KAs and the higher valence edge in KAs"}, "standard_errors": {}, "definitions": {"valence_offset_eV": "The film's valence edge less the substrate's.", "conduction_offset_eV": "The film's conduction edge less the substrate's.", "work_of_separation_J_per_m2": "The energy to part the interface into two relaxed slabs, with the film still strained.", "shortest_distance_across_A": "The shortest distance between an atom of the substrate and one of the film.", "interface_dipole_eV": "How far joining raises the film's levels against the substrate's, from where a common vacuum level puts them."}, "search": ["the learned potential PET-MAD, with D3's dispersion, relaxed 32 placings, and has a work of separation of 0.25 J/m² for this one", "KAs ends, before relaxing and in one cell of its face, in K, As at 1.2 Å, K at 1.5 Å, As at 2.1 Å", "RbH ends, before relaxing and in one cell of its face, in RbH, RbH at 3.0 Å"], "other_endings": [], "bonding": "shortest distance across 2.84 Å (H–K, the film's atom first); contacts within 1.17 times their covalent radii and 0.7 Å of both atoms' shortest: Rb–K 5.9 per nm² at 3.31–3.70 Å, Rb–As 3.5 per nm² at 3.62–3.73 Å", "structure": {"cell_A": [[6.401, 6.633, 0.0], [-6.401, 6.633, 0.0], [0.0, 0.0, 56.0]], "symbols": "K As K As As K As K K As K As As K As K K As K As As K As K K As K As As K As K K As K As As K As K K As K As As K As K K As K As As K As K K As K As As K As K Rb H Rb H Rb H Rb H Rb H Rb H Rb H Rb H Rb H Rb H Rb H Rb H Rb H Rb H Rb H Rb H Rb H Rb H Rb H Rb H Rb H Rb H Rb H Rb H Rb H Rb H Rb H Rb H Rb H Rb H Rb H Rb H Rb H Rb H Rb H", "substrate_atoms": 64, "positions_from_the_learned_potential_A": [[-2.21, 9.1, 6.83], [1.05, 2.15, 7.91], [-0.42, 12.56, 8.3], [-3.74, 7.06, 8.75], [-0.57, 9.53, 9.62], [2.61, 4.04, 10.14], [-2.11, 7.8, 10.5], [-5.29, 7.62, 11.66], [-1.09, 10.97, 12.51], [2.11, 4.49, 13.67], [-2.58, 7.35, 14.02], [0.59, 6.21, 14.61], [-2.61, 10.37, 15.36], [0.62, 2.6, 15.94], [-1.09, 12.09, 16.3], [2.11, 5.62, 17.46], [-2.11, 8.94, 18.28], [1.09, 2.14, 19.45], [-0.62, 12.55, 19.8], [-3.79, 7.05, 20.38], [-0.59, 9.53, 21.14], [2.58, 4.04, 21.72], [-2.11, 7.81, 22.07], [-5.31, 7.65, 23.24], [-1.13, 10.81, 24.14], [2.1, 4.46, 25.28], [-2.62, 7.32, 25.63], [0.51, 6.18, 26.12], [-2.7, 10.42, 27.08], [0.61, 2.48, 27.54], [-1.04, 12.17, 27.79], [2.25, 6.12, 28.9], [-2.21, 2.47, 6.83], [1.05, 8.78, 7.91], [-0.42, 5.92, 8.3], [2.66, 7.06, 8.75], [-0.57, 2.9, 9.62], [-3.79, 4.04, 10.14], [4.29, 7.8, 10.5], [1.11, 7.62, 11.66], [-1.09, 4.33, 12.51], [-4.29, 4.49, 13.67], [3.82, 7.35, 14.02], [-5.81, 6.21, 14.61], [-2.61, 3.74, 15.36], [0.62, 9.23, 15.94], [-1.09, 5.46, 16.3], [-4.29, 5.62, 17.46], [-2.11, 2.3, 18.28], [1.09, 8.78, 19.45], [-0.62, 5.91, 19.8], [2.61, 7.05, 20.38], [-0.59, 2.9, 21.14], [-3.82, 4.04, 21.72], [4.29, 7.81, 22.07], [1.09, 7.65, 23.24], [-1.1, 4.22, 24.13], [2.12, 10.99, 25.24], [3.8, 7.32, 25.53], [-5.83, 6.13, 26.03], [-2.65, 3.61, 26.99], [0.38, 9.25, 27.54], [-1.07, 5.34, 27.83], [-4.2, 5.78, 28.83], [-2.31, 6.8, 49.17], [-3.59, 4.14, 49.09], [-3.6, 4.15, 46.18], [-2.31, 6.8, 46.19], [-2.31, 6.8, 43.18], [-3.59, 4.14, 43.18], [-3.59, 4.14, 40.19], [-2.31, 6.8, 40.19], [-2.31, 6.8, 37.19], [-3.59, 4.14, 37.19], [-3.57, 4.22, 34.25], [-2.29, 6.81, 34.13], [-1.96, 6.77, 31.2], [-3.73, 4.4, 31.24], [0.25, 12.1, 49.17], [-1.03, 9.44, 49.09], [-1.04, 9.46, 46.18], [0.25, 12.11, 46.19], [0.25, 12.1, 43.18], [-1.03, 9.45, 43.18], [-1.03, 9.45, 40.19], [0.25, 12.1, 40.19], [0.25, 12.1, 37.19], [-1.03, 9.45, 37.19], [-1.03, 9.45, 34.36], [0.22, 12.11, 34.21], [-0.09, 12.14, 31.33], [-0.95, 9.38, 31.44], [-1.03, 2.82, 49.17], [4.09, 6.79, 49.09], [4.08, 6.81, 46.18], [-1.03, 2.82, 46.19], [-1.03, 2.82, 43.18], [4.09, 6.8, 43.18], [4.09, 6.8, 40.19], [-1.03, 2.82, 40.19], [-1.03, 2.82, 37.19], [4.09, 6.8, 37.19], [4.04, 6.77, 34.25], [-1.06, 2.79, 33.92], [-1.21, 2.89, 30.74], [3.82, 6.8, 31.22], [1.53, 8.12, 49.17], [0.25, 5.46, 49.09], [0.24, 5.48, 46.18], [1.53, 8.13, 46.19], [1.53, 8.12, 43.18], [0.25, 5.47, 43.18], [0.25, 5.47, 40.19], [1.53, 8.12, 40.19], [1.53, 8.12, 37.19], [0.25, 5.47, 37.19], [0.3, 5.43, 34.21], [1.54, 8.15, 34.35], [1.58, 8.36, 31.65], [0.63, 5.57, 31.3], [2.81, 4.14, 49.17], [-4.87, 8.12, 49.09], [-4.88, 8.13, 46.18], [2.81, 4.15, 46.19], [2.81, 4.14, 43.18], [-4.87, 8.12, 43.18], [-4.87, 8.12, 40.19], [2.81, 4.14, 40.19], [2.81, 4.14, 37.19], [-4.87, 8.12, 37.19], [-4.89, 8.08, 34.16], [2.81, 4.06, 34.15], [2.9, 3.82, 31.22], [-4.91, 7.96, 30.61]], "relaxed_positions_A": [[-2.21, 9.1, 6.83], [1.05, 2.15, 7.91], [-0.42, 12.56, 8.3], [-3.74, 7.06, 8.75], [-0.57, 9.53, 9.62], [2.61, 4.04, 10.14], [-2.11, 7.8, 10.5], [-5.29, 7.62, 11.66], [-1.09, 10.97, 12.51], [2.11, 4.49, 13.67], [-2.58, 7.35, 14.02], [0.59, 6.21, 14.61], [-2.61, 10.37, 15.36], [0.62, 2.6, 15.94], [-1.09, 12.09, 16.3], [2.11, 5.62, 17.46], [-2.11, 8.94, 18.28], [1.09, 2.14, 19.45], [-0.62, 12.55, 19.8], [-3.79, 7.05, 20.38], [-0.59, 9.53, 21.14], [2.58, 4.04, 21.72], [-2.11, 7.81, 22.07], [-5.31, 7.65, 23.24], [-1.14, 10.82, 24.12], [2.1, 4.45, 25.29], [-2.62, 7.3, 25.61], [0.51, 6.17, 26.14], [-2.7, 10.4, 27.09], [0.59, 2.49, 27.49], [-1.04, 12.14, 27.8], [2.27, 6.14, 28.87], [-2.21, 2.47, 6.83], [1.05, 8.78, 7.91], [-0.42, 5.92, 8.3], [2.66, 7.06, 8.75], [-0.57, 2.9, 9.62], [-3.79, 4.04, 10.14], [4.29, 7.8, 10.5], [1.11, 7.62, 11.66], [-1.09, 4.33, 12.51], [-4.29, 4.49, 13.67], [3.82, 7.35, 14.02], [-5.81, 6.21, 14.61], [-2.61, 3.74, 15.36], [0.62, 9.23, 15.94], [-1.09, 5.46, 16.3], [-4.29, 5.62, 17.46], [-2.11, 2.3, 18.28], [1.09, 8.78, 19.45], [-0.62, 5.91, 19.8], [2.61, 7.05, 20.38], [-0.59, 2.9, 21.14], [-3.82, 4.04, 21.72], [4.29, 7.81, 22.07], [1.09, 7.65, 23.24], [-1.11, 4.22, 24.12], [2.12, 10.97, 25.25], [3.81, 7.31, 25.52], [-5.82, 6.12, 26.04], [-2.65, 3.6, 27.02], [0.37, 9.24, 27.48], [-1.06, 5.33, 27.86], [-4.2, 5.79, 28.82], [-2.31, 6.79, 49.18], [-3.59, 4.14, 49.1], [-3.6, 4.15, 46.19], [-2.31, 6.8, 46.2], [-2.31, 6.79, 43.19], [-3.59, 4.14, 43.19], [-3.59, 4.14, 40.2], [-2.31, 6.79, 40.2], [-2.31, 6.79, 37.2], [-3.59, 4.14, 37.2], [-3.57, 4.23, 34.22], [-2.28, 6.81, 34.18], [-1.95, 6.78, 31.16], [-3.71, 4.42, 31.26], [0.25, 12.1, 49.18], [-1.03, 9.44, 49.1], [-1.04, 9.46, 46.19], [0.25, 12.1, 46.2], [0.25, 12.1, 43.19], [-1.03, 9.45, 43.19], [-1.03, 9.45, 40.2], [0.25, 12.1, 40.2], [0.25, 12.1, 37.2], [-1.03, 9.45, 37.2], [-1.02, 9.45, 34.34], [0.22, 12.12, 34.25], [-0.09, 12.14, 31.29], [-0.95, 9.39, 31.49], [-1.03, 2.81, 49.18], [4.09, 6.79, 49.1], [4.08, 6.8, 46.19], [-1.03, 2.82, 46.2], [-1.03, 2.81, 43.19], [4.09, 6.79, 43.19], [4.09, 6.79, 40.2], [-1.03, 2.81, 40.2], [-1.03, 2.81, 37.2], [4.09, 6.79, 37.2], [4.04, 6.78, 34.2], [-1.05, 2.8, 34.01], [-1.2, 2.91, 30.7], [3.84, 6.83, 31.23], [1.53, 8.12, 49.18], [0.25, 5.46, 49.1], [0.24, 5.48, 46.19], [1.53, 8.12, 46.2], [1.53, 8.12, 43.19], [0.25, 5.47, 43.19], [0.25, 5.47, 40.2], [1.53, 8.12, 40.2], [1.53, 8.12, 37.2], [0.25, 5.47, 37.2], [0.3, 5.43, 34.18], [1.55, 8.17, 34.35], [1.6, 8.4, 31.56], [0.63, 5.59, 31.3], [2.81, 4.14, 49.18], [-4.87, 8.12, 49.1], [-4.88, 8.13, 46.19], [2.81, 4.14, 46.2], [2.81, 4.14, 43.19], [-4.87, 8.12, 43.19], [-4.87, 8.12, 40.2], [2.81, 4.14, 40.2], [2.81, 4.14, 37.2], [-4.87, 8.12, 37.2], [-4.89, 8.08, 34.08], [2.82, 4.06, 34.2], [2.91, 3.82, 31.14], [-4.91, 7.96, 30.67]], "largest_force_eV_per_A": 0.023}, "run_times": ["structure search with the learned potential PET-MAD and D3 (134 atoms): 136 s on 16 vCPUs (AMD EPYC).", "r²SCAN+rVV10 potentials and edges of a bulk crystal in our DFT code, 2 runs (2 to 16 atoms): 5 to 16 s each on 16 vCPUs (AMD EPYC, Intel Xeon).", "HSE06 band edges of a bulk crystal in our DFT code, 2 runs (2 to 16 atoms): 5 to 13 s each on 16 vCPUs (AMD EPYC).", "r²SCAN+rVV10 relaxation of a slab in our DFT code, 3 runs (64 to 134 atoms): 35 to 280 s each on 16 vCPUs (Intel Xeon).", "r²SCAN+rVV10 single point of a slab in our DFT code, 3 runs (64 to 134 atoms): 24 to 119 s each on 16 vCPUs (Intel Xeon)."]}